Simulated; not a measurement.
{"film": "amorphous In–Hf–Zn oxide (In:Hf:Zn = 3:1:2)", "defect": "one H in an oxygen vacancy", "series": "Single H atoms in oxygen vacancies in amorphous In–Hf–Zn oxide (In:Hf:Zn = 3:1:2), from site to site", "method": "Plane-wave PAW DFT in our DFT code, at the one k-point (¼, ¼, ¼) and at the film's own fixed lattice. r²SCAN found the structures, with the middle of a smooth cutoff at 330 eV in the searches and then at 540 eV. HSE06, DD-PBE0 and HISS are single points at those structures, at 510 eV. DD-PBE0 has 1/ε∞ = 0.251 of exact exchange, by the film's calculated ε∞, and HISS is a double range-separated hybrid. An even number of electrons was relaxed without spin, and then tested for a lower magnetic state in r²SCAN, but in the hybrids only at saddles with a narrow gap. \"HSE06, relaxed\" is no single point, but has each structure converged again in HSE06. At each charge DFT relaxed starting structures about the site, and for a full shell that stayed there a learned potential proposed more. The lowest form at the site was taken, which needn't be the lowest in the cell. Where hops were searched, it then settled, step by step, into any lower minimum that it reaches with its electrons kept, either over less than 0.2 eV or, if that minimum is no hop away, by a way no higher than its lowest hop. Values are for the settled form unless they say otherwise. Only forms with the H on metal were searched, and a hydroxyl beside trapped electrons may lie lower, as one did by 1.1 eV in r²SCAN in a cell of amorphous SnO₂. Further electrons count as the defect's if a metal within 4.2 Å of the H has a good share of them, so their trap may be a new bond beside it. Some starts at −1 moved metals, an O or the H by 1 to 3 Å to make room for one, and how fast such a form arises is unknown. The learned potential followed up only the first round of those starts, and only where that gave a new or lower form. A hop moves an O or H by over 1.5 Å to another site, or changes what an H is bonded to. It keeps any trapped electrons at every minimum and saddle on its way, and in r²SCAN has a barrier back of at least 0.15 eV. Its barrier is r²SCAN's highest saddle over the start, with no zero-point energy or correction for images. Where it has several, those within 0.1 eV of that one were tested too, and some lower ones, as where its prefactor is large. Its rate adds the waiting time over any of them that lengthens the wait by a quarter or more in some method. An untested one may still be the slowest. A rate is along that one way, and counts no time in any minimum but the start. A hop's end may fall further. A single hop may be undone, so these aren't the activation energies of diffusion. Climbing-image nudged elastic bands (NEBs) ran towards the likeliest neighbouring minima. A saddle was sought at each hump, and any that converged was relaxed down both sides, until saddles, or NEBs with no hump, joined the two ends, or a few rounds had run. The lowest hops found are given, with each sort of end in turn. Rates are from harmonic transition-state theory with quantum modes and no thermal expansion, times Skodje and Truhlar's tunnelling factor for a parabolic barrier. A prefactor is one saddle's rate divided by exp(−barrier/kT), so it includes the zero-point energy, which the barrier leaves out. Every method's rate has r²SCAN's prefactor, in which any other mode within 15 cm⁻¹ of zero counts as 15. The modes are the whole cell's, at the lower cutoff. Structures and charges are r²SCAN's. A metal counts as bonded to O and to H within 2.65 and 2.45 Å for In, 2.75 and 2.45 Å for Hf and 2.5 and 2.25 Å for Zn. A bond to O is broken or made if it passes that by 0.15 Å on both sides. Coordinates are in Å from the O, the vacant site, the H or the middle of two H.", "film's_making": "The film is modelled by 6 cubic and periodic cells of 145 atoms, with no surface and no hydrogen of their own. They're fully oxidised (In at +3, Hf at +4, Zn at +2), so no cation dopes them, and they have no carriers. A learned potential cooled each from a melt, at 30 K/ps from 1,900 to 700 K, at no pressure. Its cations began mixed at random, and cells so small can't show whether they would separate. 1 more of this film's cells was dropped for beginning to crystallise. r²SCAN relaxed the cells to zero pressure, though a cube keeps a shear stress, mostly of 1 to 2 GPa, and aged them: it put a vacancy (neutral, and +2) or a proton at each O, or a hydride beside each metal atom, relaxed, undid that and relaxed again, and kept forms that were over 0.04 eV lower with no O–O or metal–metal bond. A wider search can still find lower ones. A sputtered or ALD film isn't made so, and its structure may differ.", "known_errors": "A random sample of defects was repeated, across some tens of amorphous oxides of In or Sn with various other cations. At the same structures, 55 r²SCAN barriers differed in VASP by 0.04 eV (root mean square; 5% of their mean). Against the RPA at the same structures, 227 barriers differed by 14% of their mean in r²SCAN, 8% in HSE06, 7% in DD-PBE0 and 18% in HISS (root mean squares). On average r²SCAN's were 7% lower, and HISS's 7% higher. The following tests are of the same methods in amorphous In–Ga–Zn oxides, and not in this film. At 34 sites r²SCAN's search was repeated with twice the effort and another seed. Of their 50 lowest barriers, 37 stayed within 0.05 eV. The rest moved by a median of 24%, and three several-fold, mostly as the defect began in another form. At the full cutoff and with opposite finite differences, 12 hops' r²SCAN prefactors moved by 0.08 of a decade (root mean square; 20%), but the harmonic approximation itself wasn't tested. Converged again in cells eight times as large, in r²SCAN at the lower cutoff, 61 barriers moved by 0.10 eV (root mean square; 12% of their mean), and most where the defect rearranges the film widely. Nine more had saddles whose filled level lay over r²SCAN's conduction edge or within 0.3 eV of it, and at least four of those ionised. Even with their electrons kept at the defect, the nine fell by 25% on average (17% in HSE06 at those structures), and two by over 75%.", "lab_check": "Nothing that this method gives for defects in this film has been checked against measurements. Against six measured amorphous oxides with Sn or Mg, HSE06's gaps were on average 31% too narrow, and HISS's and DD-PBE0's 12 and 15% off (root mean squares). What follows is of the same method in oxides of In, Ga and Zn alone. We found no measured barrier or rate that is known to be this defect's, so these values are unchecked. Models of films' anneals and transistors' drift that were built on like calculations have missed their tests against measurements.", "cell": {"atoms": "In30 Hf10 Zn20 O85", "side_Å": 12.23, "film's_density_g/cm³": 7.16}, "site": "cell 6, site 97 (In2Zn2), an O that was chosen at random, apart from its cell's others", "charges": [{"charge": "+1", "start": {"vacant_O_site_in_the_perfect_film": {"its_metals_(and_how_many_O_each_has)": "Zn at 1.96 Å (4 O), In at 2.11 Å (6 O), In at 2.13 Å (6 O), Zn at 2.18 Å (5 O)", "Bader_charge_e": -1.31, "electron's_potential_energy_over_the_mean_at_O_eV": 0.37}, "hydrogen_is": "H on metal", "hydrogen": [{"nearest_O_Å": 2.657, "its_metals": "Zn at 1.91 Å (4 O), In at 2.09 Å (5 O), In at 2.17 Å (5 O)", "Bader_charge_e": -0.52}]}, "search": "36 relaxations at neighbouring places, 29 NEBs and 33 saddles", "hops": [{"hop": "H moves among the metals", "saddles_on_the_way": 3, "H_moves_Å": [3.43], "film's_change": {"furthest_move": "O by 2.75 Å", "move_over_0.5_Å": "5 O, 1 In and 1 Zn", "bonds_broken": "2 In–O, 1 Hf–O and 4 Zn–O", "bonds_made": "1 In–O and 4 Zn–O"}, "saddle": {"its_unstable_mode_moves_most": "O", "hydrogen": [{"nearest_O_Å": 2.295, "its_metals": "Zn at 1.67 Å (3 O), Zn at 1.71 Å (4 O)", "Bader_charge_e": -0.44}], "moving_O's_metals": "In at 2.02 Å (5 O), Zn at 2.02 Å (4 O), In at 2.02 Å (5 O)", "atoms_within_3.5_Å_of_the_moving_O_xyz": "O 0.00 0.00 0.00; In 1.84 -0.58 -0.60; Zn 0.48 1.38 1.39; In -1.88 -0.42 -0.61; H 0.93 2.38 0.07; O 2.45 0.49 1.10; O -2.66 0.64 1.11; Zn 0.24 -2.72 1.43; O -1.22 -1.10 -2.62; Zn 0.41 2.68 -1.50; O -0.77 -1.54 2.67; O -2.41 -2.25 0.17; O 0.33 -3.27 -0.45; O 1.52 -1.26 -2.69; O 0.09 0.88 3.27; O -0.94 2.90 1.60", "imaginary_wavenumber_cm⁻¹": 106}, "end": {"hydrogen_is": "H on metal", "hydrogen": [{"nearest_O_Å": 2.434, "its_metals": "Zn at 1.79 Å (4 O), In at 1.86 Å (5 O)", "Bader_charge_e": -0.45}]}, "end_over_the_start_eV": {"r²SCAN": 0.15, "HSE06": 0.2, "DD-PBE0": 0.2, "HISS": 0.24, "HSE06, relaxed": 0.19}, "barrier_eV": {"r²SCAN": 1.2, "HSE06": 1.24, "DD-PBE0": 1.25, "HISS": 1.31, "HSE06, relaxed": 1.24}, "barrier's_range_across_methods": {"eV": 0.1, "percent_of_their_mean": 8}, "zero-point_change_eV": 0.01, "rates": {"100 °C": {"prefactor_THz": 2.4, "log10_of_the_rate_per_second": {"r²SCAN": -3.9, "HSE06": -4.3, "DD-PBE0": -4.4, "HISS": -5.3, "HSE06, relaxed": -4.3}, "range_in_decades": 1.4, "H's_rate_over_D's": 0.8}, "250 °C": {"prefactor_THz": 3.1, "log10_of_the_rate_per_second": {"r²SCAN": 0.9, "HSE06": 0.6, "DD-PBE0": 0.5, "HISS": -0.1, "HSE06, relaxed": 0.6}, "range_in_decades": 1.0, "H's_rate_over_D's": 0.9}, "400 °C": {"prefactor_THz": 3.5, "log10_of_the_rate_per_second": {"r²SCAN": 3.5, "HSE06": 3.3, "DD-PBE0": 3.2, "HISS": 2.8, "HSE06, relaxed": 3.3}, "range_in_decades": 0.8, "H's_rate_over_D's": 0.9}}}, {"hop": "from H on metal to a hydroxyl", "saddles_on_the_way": 1, "H_moves_Å": [2.11], "film's_change": {"furthest_move": "Zn by 0.95 Å", "move_over_0.5_Å": "1 Zn and 1 O", "bonds_broken": "2 Zn–O", "bonds_made": "1 In–O and 1 Zn–O"}, "saddle": {"its_unstable_mode_moves_most": "H", "hydrogen": [{"nearest_O_Å": 1.365, "next_O_Å": 2.73, "between_those_O_Å": 3.04, "nearest_O's_metals": "Zn at 2.14 Å (4 O), In at 2.15 Å (5 O), In at 2.24 Å (6 O), Zn at 2.35 Å (4 O)", "its_metals": "Zn at 2.11 Å (4 O), In at 2.18 Å (5 O)", "Bader_charge_e": -0.04}], "atoms_within_3.5_Å_of_the_moving_H_xyz": "H 0.00 0.00 0.00; O 0.32 0.57 -1.20; Zn -0.26 2.02 0.54; In 1.00 -1.53 1.19; In -0.54 -1.17 -2.12; O 0.91 -2.40 -0.92; O 2.74 -0.23 0.68; In -2.11 -1.60 1.19; O 1.59 2.39 0.57; In 2.46 1.19 -1.05; O -1.85 -2.27 -0.84; O -2.08 2.32 0.06; O -0.88 1.99 2.57; O -2.44 -0.14 -2.40; Zn -0.32 0.30 3.42; Zn 0.30 1.90 -2.88; O -0.51 -3.09 1.51", "imaginary_wavenumber_cm⁻¹": 1428}, "end": {"hydrogen_is": "a hydroxyl", "hydrogen": [{"nearest_O_Å": 0.972, "next_O_Å": 2.4, "between_those_O_Å": 3.3, "nearest_O's_metals": "Zn at 2.08 Å (4 O), In at 2.18 Å (5 O), In at 2.31 Å (6 O)", "Bader_charge_e": 0.55}], "trapped_electrons": {"of_the_highest_filled_level": "In with 5 O has 15% (and gains 0.49 e), In with 5 O has 14% (and gains 0.47 e)", "closest_of_those_metals": "In–In at 2.93 Å, against 3.22 in the perfect film"}}, "end_over_the_start_eV": {"r²SCAN": 0.76, "HSE06": 0.74, "DD-PBE0": 0.77, "HISS": 0.98, "HSE06, relaxed": 0.73}, "barrier_eV": {"r²SCAN": 1.53, "HSE06": 1.63, "DD-PBE0": 1.65, "HISS": 1.95, "HSE06, relaxed": 1.63}, "barrier's_range_across_methods": {"eV": 0.42, "percent_of_their_mean": 25}, "zero-point_change_eV": -0.09, "rates": {"100 °C": {"prefactor_THz": 2200.0, "log10_of_the_rate_per_second": {"r²SCAN": -5.3, "HSE06": -6.7, "DD-PBE0": -6.9, "HISS": -11.0, "HSE06, relaxed": -6.7}, "range_in_decades": 5.7, "H's_rate_over_D's": 5.1}, "250 °C": {"prefactor_THz": 500.0, "log10_of_the_rate_per_second": {"r²SCAN": -0.1, "HSE06": -1.0, "DD-PBE0": -1.2, "HISS": -4.1, "HSE06, relaxed": -1.0}, "range_in_decades": 4.1, "H's_rate_over_D's": 2.2}, "400 °C": {"prefactor_THz": 310.0, "log10_of_the_rate_per_second": {"r²SCAN": 3.0, "HSE06": 2.3, "DD-PBE0": 2.1, "HISS": -0.1, "HSE06, relaxed": 2.3}, "range_in_decades": 3.2, "H's_rate_over_D's": 1.8}}}, {"hop": "from H on metal to a hydroxyl", "saddles_on_the_way": 1, "H_moves_Å": [2.74], "film's_change": {"furthest_move": "Zn by 0.95 Å", "move_over_0.5_Å": "1 Zn", "bonds_broken": "1 Zn–O", "bonds_made": "1 In–O and 1 Zn–O"}, "saddle": {"its_unstable_mode_moves_most": "H", "hydrogen": [{"nearest_O_Å": 1.442, "next_O_Å": 2.64, "between_those_O_Å": 3.04, "nearest_O's_metals": "Zn at 2.03 Å (4 O), In at 2.12 Å (5 O), In at 2.16 Å (5 O)", "its_metals": "Zn at 1.69 Å (3 O), Zn at 1.92 Å (4 O)", "Bader_charge_e": -0.07}], "atoms_within_3.5_Å_of_the_moving_H_xyz": "H 0.00 0.00 0.00; O -0.61 0.78 1.05; Zn 0.22 0.23 -1.66; Zn 0.06 -1.06 1.60; In -2.49 0.37 0.07; O -1.58 1.08 -1.82; O -1.93 -1.51 1.06; O 1.94 1.23 -1.43; O 1.51 -2.30 1.37; In 1.53 -2.72 -0.66; In -0.59 2.87 1.46; In -1.78 -2.76 -0.68; In 3.41 0.38 -0.10", "imaginary_wavenumber_cm⁻¹": 1264}, "end": {"hydrogen_is": "a hydroxyl", "hydrogen": [{"nearest_O_Å": 0.976, "next_O_Å": 2.17, "between_those_O_Å": 3.14, "nearest_O's_metals": "Zn at 2.07 Å (4 O), In at 2.27 Å (5 O), In at 2.36 Å (5 O)", "Bader_charge_e": 0.58}], "trapped_electrons": {"of_the_highest_filled_level": "In with 5 O has 15% (and gains 0.49 e), In with 5 O has 15% (and gains 0.46 e)", "closest_of_those_metals": "In–In at 2.94 Å, against 3.22 in the perfect film"}}, "end_over_the_start_eV": {"r²SCAN": 0.11, "HSE06": 0.08, "DD-PBE0": 0.1, "HISS": 0.3, "HSE06, relaxed": 0.07}, "barrier_eV": {"r²SCAN": 1.78, "HSE06": 1.92, "DD-PBE0": 1.94, "HISS": 2.23, "HSE06, relaxed": 1.91}, "barrier's_range_across_methods": {"eV": 0.45, "percent_of_their_mean": 23}, "zero-point_change_eV": -0.05, "rates": {"100 °C": {"prefactor_THz": 210.0, "log10_of_the_rate_per_second": {"r²SCAN": -9.7, "HSE06": -11.6, "DD-PBE0": -11.9, "HISS": -15.8, "HSE06, relaxed": -11.5}, "range_in_decades": 6.1, "H's_rate_over_D's": 3.0}, "250 °C": {"prefactor_THz": 88.0, "log10_of_the_rate_per_second": {"r²SCAN": -3.2, "HSE06": -4.5, "DD-PBE0": -4.7, "HISS": -7.5, "HSE06, relaxed": -4.5}, "range_in_decades": 4.4, "H's_rate_over_D's": 1.9}, "400 °C": {"prefactor_THz": 66.0, "log10_of_the_rate_per_second": {"r²SCAN": 0.5, "HSE06": -0.5, "DD-PBE0": -0.7, "HISS": -2.9, "HSE06, relaxed": -0.5}, "range_in_decades": 3.4, "H's_rate_over_D's": 1.6}}}]}], "note_on_the_runs": "A run of rough relaxations has up to four, with the time of all and the steps of the longest.", "run_times": ["rough r²SCAN relaxations of a search, in our DFT code, 9 runs (145 atoms): 381 to 1,358 s each on 4 vCPUs (AMD EPYC, Intel Xeon).", "rough r²SCAN bands, with their saddles and descents, in our DFT code, 29 runs (145 atoms): 390 to 5,192 s each on 4 vCPUs (AMD EPYC, Intel Xeon).", "r²SCAN saddle search and single point, in our DFT code, 3 runs (145 atoms): 308 to 1,225 s each on 8 vCPUs (AMD EPYC, Intel Xeon).", "single points in HSE06, DD-PBE0, HISS, with the search for lower states, in our DFT code, 6 runs (145 atoms): 46 to 69 s each on one H100.", "HSE06 saddle search and single point, in our DFT code, 3 runs (145 atoms): 28 to 35 s each on one H100.", "r²SCAN relaxation and single point, in our DFT code, 3 runs (145 atoms): 254 to 377 s each on 8 vCPUs (AMD EPYC, Intel Xeon).", "HSE06 relaxation and single point, in our DFT code, 3 runs (145 atoms): 25 to 29 s each on one H100.", "the whole cell's rough r²SCAN force constants, by finite differences, in our DFT code, 4 runs (145 atoms): 145 to 184 s each on one H100."]}